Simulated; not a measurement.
{"material": "P-4m2 AlInAs₂(100) [zincblende (110)] on Pna2₁ LiB₃O₅(100)", "family": "junctions of semiconductors and insulators", "design": {"substrate": "LiB3O5", "film": "AlInAs2", "fit": 1}, "method": "One abrupt interface between two stoichiometric slabs in vacuum, at 0 K, with the film strained to the substrate. Indices are on the axes of each space group's standard setting. Each crystal was relaxed beforehand in r²SCAN+rVV10 in VASP. The learned potential PET-MAD ranked its faces and endings, and with D3 chose the arrangement, and but for magnetic metals and some other magnets set the film's thinning and inner displacements and each slab's far face, which DFT holds as they are. r²SCAN+rVV10 in our DFT code (PAW, 480 eV, dipole correction) relaxed up to 6 Å on each side of the interface, and the same atoms of each slab alone, for up to three pairs of endings. The values are those of the pair with the highest work of separation less the cost of its two cuts, which is the potential's less what the bare slabs gain in DFT. Band edges are those of the unstrained bulk crystals in HSE06, plus any spin–orbit shift from r²SCAN in VASP, lined up by the atoms' potentials in each slab's middle, and followed to the interface along any field there.", "check_against_measurements": {"summary": "The valence offsets were compared with published measurements on 103 pairs, whatever face was measured, and the conduction offsets on 40, many of them derived from measured gaps. They were 0.91 and 0.93 eV off (root mean square). Half of the valence offsets were within 0.38 eV, but 19 missed by over 1 eV, and the worst by 3.9 eV. Sorted afterwards, those with a face that is said to be made neutral by a partly filled plane, or with a warning of a field, did no better than predicting no change, and those with a gap of over 6 eV were about 1.2 eV off. The work and the dipole are unchecked. About a fifth of the library was added after this comparison: most of its magnets, ordered alloys and semimetals, every crystal of over 24 atoms, and those with Pr, Nd or a noble gas.", "properties": {"valence offset": {"bar": "missed, with a mean error in a change of 0.92 eV, against a bar of 0.35 and 1.76 for predicting no change", "least_change_taken_as_resolved": "0.95 eV"}, "conduction offset": {"bar": "missed, with a mean error in a change of 0.70 eV, against a bar of 0.35 and 1.42 for predicting no change", "least_change_taken_as_resolved": "0.95 eV"}}}, "warnings": ["Under this face, AlInAs₂'s ordered cell has planes with unlike shares of In and Al, where a random alloy's are alike. So its bare levels and the values belong to this ordering and ending, and needn't be the alloy's.", "Only those faces of LiB₃O₅ that have small cells were tried, so it may have one of lower energy.", "AlInAs₂ is a small ordered cell, which stands for a crystal whose mixed atoms are usually disordered. Its gap and band edges may differ from a random one's by a few tenths of an eV.", "Nothing tests how far the two crystals would react in time, or whether this interface could be grown. Other faces, endings or oxygen contents can give very different values."], "caution": "Some of these results are doubtful; see the notes after them.", "substrate": {"formula": "LiB3O5", "space_group": "Pna2_1", "lattice_lengths_A": [8.302, 7.328, 5.168], "face": "(100)", "cells_in_the_ending": 1, "outer_planes_before_relaxing": "LiO, B at 1.1 Å, O₂ at 1.6 Å, BO at 2.3 Å (the cut goes through a plane of LiO₂, and leaves it partly filled, with LiO)", "on_the_relaxed_bare_face": "each element's outermost atom lies at a depth of 0.0 Å for O, 0.2 Å for Li and 0.9 Å for B", "hse06_gap_eV": 8.42, "r2scan_rvv10_gap_without_spin_orbit_coupling_eV": 7.15, "spin_orbit_coupling_included": false, "bare_ionisation_energy_eV": 9.12, "bare_electron_affinity_eV": 0.7}, "film": {"formula": "AlInAs2", "space_group": "P-4m2", "lattice_lengths_A": [4.14, 4.14, 5.898], "face": "(100)", "cells_in_the_ending": 1, "outer_planes_before_relaxing": "AlAs, InAs at 2.1 Å", "on_the_relaxed_bare_face": "each element's outermost atom lies at a depth of 0.0 Å for As, 0.7 Å for Al and 2.2 Å for In", "note": "The lattice lengths are the unstrained crystal's, and the bare levels the strained film's.", "hse06_gap_eV": 1.4, "r2scan_rvv10_gap_without_spin_orbit_coupling_eV": 1.22, "spin_orbit_coupling_included": true, "bare_ionisation_energy_eV": 5.5, "bare_electron_affinity_eV": 4.1}, "fit": "3 cells of AlInAs₂(100) on 2 of LiB₃O₅(100), with [011] along [010], in 75.7 Å² and 252 atoms; the film is strained by +2.0% and +1.3% in the plane and −0.9% along its normal", "values": {"valence_offset_eV": 5.85, "conduction_offset_eV": -1.17, "work_of_separation_J_per_m2": 0.8, "shortest_distance_across_A": 1.77, "interface_dipole_eV": 2.24, "alignment": "straddling (type I), with the lower conduction edge in AlInAs₂ and the higher valence edge in AlInAs₂"}, "standard_errors": {}, "definitions": {"valence_offset_eV": "The film's valence edge less the substrate's.", "conduction_offset_eV": "The film's conduction edge less the substrate's.", "work_of_separation_J_per_m2": "The energy to part the interface into two relaxed slabs, with the film still strained.", "shortest_distance_across_A": "The shortest distance between an atom of the substrate and one of the film.", "interface_dipole_eV": "How far joining raises the film's levels against the substrate's, from where a common vacuum level puts them."}, "search": ["the learned potential PET-MAD, with D3's dispersion, relaxed 128 placings of 4 pairs of endings, and has a work of separation of 0.97 J/m² for this one", "LiB₃O₅ ends, before relaxing and in one cell of its face, in LiO, B at 1.1 Å, O₂ at 1.6 Å, BO at 2.3 Å (the cut goes through a plane of LiO₂, and leaves it partly filled, with LiO)", "AlInAs₂ ends, before relaxing and in one cell of its face, in AlAs, InAs at 2.1 Å", "AlInAs₂'s indices are on its ordered cell's axes, and its (100) is the (110) face of its parent zincblende"], "other_endings": ["in the same DFT with LiB₃O₅ ending in O, B at 0.4 Å, BO at 0.7 Å, LiO₂ at 1.2 Å (the cut goes through a plane of O₂, and leaves it partly filled, with O), which ranks 0.09 J/m² behind: valence offset +4.35 eV, conduction offset −2.67 eV, dipole +0.98 eV and work of separation 0.66 J/m², with a bare ionisation energy of 8.87 eV for LiB₃O₅ and Al–O nearest across (its joined cell's furthest atom, of Li, moved 2.46 Å; less sure, for a rearranged joined cell and the start of a reaction or of mixing)", "in the same DFT with AlInAs₂ ending in InAs, AlAs at 2.1 Å, which ranks 0.29 J/m² behind: valence offset +4.16 eV, conduction offset −2.86 eV, dipole +0.41 eV and work of separation 0.51 J/m², with a bare ionisation energy of 5.36 eV for AlInAs₂ and In–O nearest across (its joined cell's furthest atom, of Li, moved 3.34 Å; less sure, for a rearranged joined cell and the start of a reaction or of mixing)"], "bonding": "shortest distance across 1.77 Å (Al–O, the film's atom first); contacts within 1.17 times their covalent radii and 0.7 Å of both atoms' shortest: Al–O 2.6 per nm² at 1.77–1.84 Å, As–Li 2.6 per nm² at 2.65–2.81 Å", "structure": {"cell_A": [[0.0, 7.328, 0.0], [-10.336, 0.0, 0.0], [0.0, 0.0, 60.48]], "symbols": "O Li B O O O B B O O B B O O O Li O B B O Li O O O B B O O B B O O O Li O B B O Li O O O B B O O B B O O O Li O B B O Li O O O B B O O B B O O O Li O B B O Li O O O B B O O B B O O O B Li O O Li B O O O B B O O B B O O O Li O B B O Li O O O B B O O B B O O O Li O B B O Li O O O B B O O B B O O O Li O B B O Li O O O B B O O B B O O O Li O B B O Li O O O B B O O B B O O O B Li O In As Al As In As Al As In As Al As In As Al As In As Al As In As Al As In As Al As In As Al As In As Al As In As Al As In As Al As In As Al As In As Al As In As Al As In As Al As In As Al As In As Al As In As Al As", "substrate_atoms": 180, "positions_from_the_learned_potential_A": [[-1.38, 5.81, 6.59], [-2.83, 4.88, 6.82], [-0.55, 6.18, 7.5], [-4.42, 5.59, 7.67], [-0.82, 7.16, 8.5], [-2.86, 4.62, 9.06], [-3.78, 5.57, 8.88], [-5.23, 7.32, 9.6], [-4.08, 6.55, 9.84], [-1.37, 3.0, 9.95], [-2.29, 4.1, 10.28], [-1.44, 1.83, 10.56], [-0.4, 0.89, 10.58], [-1.54, 5.19, 10.96], [-3.35, 3.66, 11.21], [-2.71, 6.78, 11.29], [-2.51, 1.44, 11.36], [-3.36, 2.47, 11.81], [-0.75, 4.88, 12.02], [-5.02, 5.87, 12.44], [-0.0, 0.51, 12.68], [-0.78, 3.7, 12.68], [-4.15, 2.16, 12.9], [-2.94, 6.41, 13.23], [-3.95, 5.49, 13.23], [-4.89, 3.25, 13.58], [-3.95, 4.33, 13.94], [-1.36, 0.67, 14.09], [-2.31, 6.91, 14.45], [-1.37, 1.83, 14.8], [-0.35, 2.75, 14.8], [-1.56, 5.82, 15.11], [-3.37, 0.03, 15.36], [-2.59, 4.15, 15.38], [-2.44, 2.2, 15.6], [-3.34, 1.21, 16.01], [-0.76, 6.12, 16.17], [-5.02, 5.13, 16.58], [-0.01, 3.17, 16.8], [-0.78, 7.3, 16.82], [-4.14, 1.51, 17.07], [-2.94, 4.58, 17.38], [-3.95, 5.5, 17.38], [-4.89, 0.42, 17.73], [-3.95, 6.66, 18.09], [-1.36, 2.99, 18.24], [-2.31, 4.08, 18.6], [-1.37, 1.83, 18.95], [-0.35, 0.92, 18.95], [-1.56, 5.17, 19.26], [-3.37, 3.64, 19.51], [-2.59, 6.84, 19.54], [-2.44, 1.47, 19.75], [-3.34, 2.45, 20.16], [-0.76, 4.88, 20.32], [-5.02, 5.86, 20.73], [-0.01, 0.49, 20.95], [-0.78, 3.69, 20.97], [-4.14, 2.15, 21.23], [-2.94, 6.41, 21.53], [-3.95, 5.49, 21.53], [-4.89, 3.25, 21.88], [-3.95, 4.33, 22.24], [-1.36, 0.67, 22.39], [-2.31, 6.91, 22.75], [-1.37, 1.83, 23.1], [-0.35, 2.75, 23.1], [-1.55, 5.83, 23.44], [-3.35, 0.04, 23.67], [-2.32, 4.1, 23.22], [-2.42, 2.21, 23.92], [-3.32, 1.21, 24.32], [-0.78, 6.13, 24.52], [-5.02, 5.13, 24.97], [-0.16, 3.1, 25.07], [-0.78, 7.32, 25.15], [-4.12, 1.52, 25.38], [-2.97, 4.56, 25.95], [-4.0, 5.51, 25.84], [-4.89, 0.44, 26.06], [-3.98, 6.69, 26.44], [-1.51, 2.82, 26.66], [-2.69, 3.56, 26.83], [-1.33, 1.68, 27.46], [-0.22, 0.91, 27.32], [-3.54, 3.27, 27.86], [-2.27, 1.34, 28.38], [-3.31, 2.19, 28.7], [-9.18, 7.25, 28.38], [-4.06, 2.0, 29.81], [-6.55, 5.81, 6.59], [-8.0, 4.88, 6.82], [-5.72, 6.18, 7.5], [-9.59, 5.59, 7.67], [-5.99, 7.16, 8.5], [-8.03, 4.62, 9.06], [-8.95, 5.57, 8.88], [-0.06, 7.32, 9.6], [-9.25, 6.55, 9.84], [-6.54, 3.0, 9.95], [-7.46, 4.1, 10.28], [-6.61, 1.83, 10.56], [-5.57, 0.89, 10.58], [-6.71, 5.19, 10.96], [-8.52, 3.66, 11.21], [-7.87, 6.78, 11.29], [-7.68, 1.44, 11.36], [-8.53, 2.47, 11.81], [-5.91, 4.88, 12.02], [-10.19, 5.87, 12.44], [-5.17, 0.51, 12.68], [-5.95, 3.7, 12.68], [-9.31, 2.16, 12.9], [-8.1, 6.41, 13.23], [-9.12, 5.49, 13.23], [-10.06, 3.25, 13.58], [-9.11, 4.33, 13.94], [-6.53, 0.67, 14.09], [-7.48, 6.91, 14.45], [-6.53, 1.83, 14.8], [-5.52, 2.75, 14.8], [-6.73, 5.82, 15.11], [-8.53, 0.03, 15.36], [-7.76, 4.15, 15.38], [-7.61, 2.2, 15.6], [-8.51, 1.21, 16.01], [-5.92, 6.12, 16.17], [-10.19, 5.13, 16.58], [-5.18, 3.17, 16.8], [-5.95, 7.3, 16.82], [-9.31, 1.51, 17.07], [-8.1, 4.58, 17.38], [-9.12, 5.5, 17.38], [-10.06, 0.42, 17.73], [-9.11, 6.66, 18.09], [-6.53, 2.99, 18.24], [-7.48, 4.08, 18.6], [-6.53, 1.83, 18.95], [-5.52, 0.92, 18.95], [-6.73, 5.17, 19.26], [-8.53, 3.64, 19.51], [-7.76, 6.84, 19.54], [-7.61, 1.47, 19.75], [-8.51, 2.45, 20.16], [-5.92, 4.88, 20.32], [-10.19, 5.86, 20.73], [-5.18, 0.49, 20.95], [-5.95, 3.69, 20.97], [-9.31, 2.15, 21.23], [-8.1, 6.41, 21.53], [-9.12, 5.49, 21.53], [-10.06, 3.25, 21.88], [-9.11, 4.33, 22.24], [-6.53, 0.67, 22.39], [-7.48, 6.91, 22.75], [-6.53, 1.83, 23.1], [-5.52, 2.75, 23.1], [-6.68, 5.84, 23.42], [-8.52, 0.02, 23.69], [-7.64, 4.15, 23.51], [-7.61, 2.2, 23.89], [-8.49, 1.21, 24.32], [-5.89, 6.14, 24.49], [-10.25, 5.12, 24.97], [-5.12, 3.17, 24.93], [-5.94, 7.32, 25.14], [-9.29, 1.52, 25.38], [-8.09, 4.6, 25.58], [-9.14, 5.51, 25.69], [-10.04, 0.44, 26.04], [-9.11, 6.65, 26.41], [-6.52, 3.03, 26.39], [-7.5, 3.97, 26.63], [-6.22, 2.13, 27.42], [-5.5, 1.02, 27.27], [-7.92, 4.27, 27.88], [-6.72, 2.39, 28.67], [-7.43, 3.56, 28.99], [-5.7, 0.99, 29.68], [-7.64, 3.98, 30.2], [-3.45, 6.79, 53.25], [-4.39, 1.8, 53.89], [-3.7, 2.77, 51.74], [-4.65, 5.09, 51.69], [-3.7, 6.45, 49.61], [-4.49, 1.66, 49.64], [-3.7, 2.77, 47.58], [-4.65, 5.09, 47.58], [-3.7, 6.43, 45.53], [-4.5, 1.63, 45.53], [-3.7, 2.77, 43.48], [-4.65, 5.09, 43.48], [-3.7, 6.43, 41.43], [-4.5, 1.63, 41.43], [-3.7, 2.77, 39.38], [-4.65, 5.09, 39.38], [-3.7, 6.43, 37.33], [-4.5, 1.63, 37.33], [-3.71, 2.77, 35.26], [-4.62, 5.11, 35.27], [-3.76, 6.43, 33.1], [-4.5, 1.64, 33.21], [-3.57, 2.92, 31.29], [-4.6, 5.21, 30.99], [-0.0, 4.35, 53.25], [-0.94, 6.68, 53.89], [-0.26, 0.33, 51.74], [-1.21, 2.65, 51.69], [-0.25, 4.0, 49.61], [-1.05, 6.54, 49.64], [-0.26, 0.32, 47.58], [-1.21, 2.64, 47.58], [-0.26, 3.99, 45.53], [-1.06, 6.51, 45.53], [-0.26, 0.32, 43.48], [-1.21, 2.64, 43.48], [-0.26, 3.99, 41.43], [-1.06, 6.51, 41.43], [-0.26, 0.32, 39.38], [-1.21, 2.64, 39.38], [-0.26, 3.99, 37.33], [-1.06, 6.51, 37.33], [-0.25, 0.34, 35.3], [-1.21, 2.66, 35.27], [-0.23, 4.0, 33.16], [-1.09, 6.51, 33.29], [-0.05, 0.69, 31.67], [-1.04, 2.8, 30.99], [-6.9, 1.91, 53.25], [-7.83, 4.24, 53.89], [-7.15, 5.22, 51.74], [-8.1, 0.2, 51.69], [-7.14, 1.56, 49.61], [-7.94, 4.1, 49.64], [-7.15, 5.21, 47.58], [-8.1, 0.2, 47.58], [-7.15, 1.55, 45.53], [-7.95, 4.07, 45.53], [-7.15, 5.21, 43.48], [-8.1, 0.2, 43.48], [-7.15, 1.55, 41.43], [-7.95, 4.07, 41.43], [-7.15, 5.21, 39.38], [-8.1, 0.2, 39.38], [-7.15, 1.55, 37.33], [-7.95, 4.07, 37.33], [-7.11, 5.22, 35.33], [-8.08, 0.21, 35.25], [-7.15, 1.51, 33.11], [-7.95, 4.03, 33.41], [-7.05, 5.1, 31.41], [-8.09, 0.08, 30.97]], "relaxed_positions_A": [[-1.38, 5.81, 6.59], [-2.83, 4.88, 6.82], [-0.55, 6.18, 7.5], [-4.42, 5.59, 7.67], [-0.82, 7.16, 8.5], [-2.86, 4.62, 9.06], [-3.78, 5.57, 8.88], [-5.23, 7.32, 9.6], [-4.08, 6.55, 9.84], [-1.37, 3.0, 9.95], [-2.29, 4.1, 10.28], [-1.44, 1.83, 10.56], [-0.4, 0.89, 10.58], [-1.54, 5.19, 10.96], [-3.35, 3.66, 11.21], [-2.71, 6.78, 11.29], [-2.51, 1.44, 11.36], [-3.36, 2.47, 11.81], [-0.75, 4.88, 12.02], [-5.02, 5.87, 12.44], [-0.0, 0.51, 12.68], [-0.78, 3.7, 12.68], [-4.15, 2.16, 12.9], [-2.94, 6.41, 13.23], [-3.95, 5.49, 13.23], [-4.89, 3.25, 13.58], [-3.95, 4.33, 13.94], [-1.36, 0.67, 14.09], [-2.31, 6.91, 14.45], [-1.37, 1.83, 14.8], [-0.35, 2.75, 14.8], [-1.56, 5.82, 15.11], [-3.37, 0.03, 15.36], [-2.59, 4.15, 15.38], [-2.44, 2.2, 15.6], [-3.34, 1.21, 16.01], [-0.76, 6.12, 16.17], [-5.02, 5.13, 16.58], [-0.01, 3.17, 16.8], [-0.78, 7.3, 16.82], [-4.14, 1.51, 17.07], [-2.94, 4.58, 17.38], [-3.95, 5.5, 17.38], [-4.89, 0.42, 17.73], [-3.95, 6.66, 18.09], [-1.36, 2.99, 18.24], [-2.31, 4.08, 18.6], [-1.37, 1.83, 18.95], [-0.35, 0.92, 18.95], [-1.56, 5.17, 19.26], [-3.37, 3.64, 19.51], [-2.59, 6.84, 19.54], [-2.44, 1.47, 19.75], [-3.34, 2.45, 20.16], [-0.76, 4.88, 20.32], [-5.02, 5.86, 20.73], [-0.01, 0.49, 20.95], [-0.78, 3.69, 20.97], [-4.14, 2.15, 21.23], [-2.94, 6.41, 21.53], [-3.95, 5.49, 21.53], [-4.89, 3.25, 21.88], [-3.95, 4.33, 22.24], [-1.36, 0.67, 22.39], [-2.31, 6.91, 22.75], [-1.37, 1.83, 23.1], [-0.35, 2.75, 23.1], [-1.57, 5.82, 23.45], [-3.37, 0.04, 23.65], [-2.6, 4.17, 23.67], [-2.43, 2.2, 23.91], [-3.34, 1.21, 24.32], [-0.78, 6.13, 24.52], [-5.05, 5.11, 24.94], [-0.15, 3.11, 25.12], [-0.78, 7.32, 25.14], [-4.14, 1.52, 25.36], [-2.97, 4.54, 25.85], [-4.01, 5.49, 25.81], [-4.91, 0.43, 26.06], [-3.98, 6.67, 26.41], [-1.51, 2.83, 26.63], [-2.69, 3.56, 26.79], [-1.36, 1.68, 27.45], [-0.24, 0.91, 27.31], [-3.56, 3.3, 27.79], [-2.32, 1.35, 28.32], [-3.34, 2.22, 28.68], [-9.29, 7.3, 28.55], [-4.09, 2.07, 29.77], [-6.55, 5.81, 6.59], [-8.0, 4.88, 6.82], [-5.72, 6.18, 7.5], [-9.59, 5.59, 7.67], [-5.99, 7.16, 8.5], [-8.03, 4.62, 9.06], [-8.95, 5.57, 8.88], [-0.06, 7.32, 9.6], [-9.25, 6.55, 9.84], [-6.54, 3.0, 9.95], [-7.46, 4.1, 10.28], [-6.61, 1.83, 10.56], [-5.57, 0.89, 10.58], [-6.71, 5.19, 10.96], [-8.52, 3.66, 11.21], [-7.87, 6.78, 11.29], [-7.68, 1.44, 11.36], [-8.53, 2.47, 11.81], [-5.91, 4.88, 12.02], [-10.19, 5.87, 12.44], [-5.17, 0.51, 12.68], [-5.95, 3.7, 12.68], [-9.31, 2.16, 12.9], [-8.1, 6.41, 13.23], [-9.12, 5.49, 13.23], [-10.06, 3.25, 13.58], [-9.11, 4.33, 13.94], [-6.53, 0.67, 14.09], [-7.48, 6.91, 14.45], [-6.53, 1.83, 14.8], [-5.52, 2.75, 14.8], [-6.73, 5.82, 15.11], [-8.53, 0.03, 15.36], [-7.76, 4.15, 15.38], [-7.61, 2.2, 15.6], [-8.51, 1.21, 16.01], [-5.92, 6.12, 16.17], [-10.19, 5.13, 16.58], [-5.18, 3.17, 16.8], [-5.95, 7.3, 16.82], [-9.31, 1.51, 17.07], [-8.1, 4.58, 17.38], [-9.12, 5.5, 17.38], [-10.06, 0.42, 17.73], [-9.11, 6.66, 18.09], [-6.53, 2.99, 18.24], [-7.48, 4.08, 18.6], [-6.53, 1.83, 18.95], [-5.52, 0.92, 18.95], [-6.73, 5.17, 19.26], [-8.53, 3.64, 19.51], [-7.76, 6.84, 19.54], [-7.61, 1.47, 19.75], [-8.51, 2.45, 20.16], [-5.92, 4.88, 20.32], [-10.19, 5.86, 20.73], [-5.18, 0.49, 20.95], [-5.95, 3.69, 20.97], [-9.31, 2.15, 21.23], [-8.1, 6.41, 21.53], [-9.12, 5.49, 21.53], [-10.06, 3.25, 21.88], [-9.11, 4.33, 22.24], [-6.53, 0.67, 22.39], [-7.48, 6.91, 22.75], [-6.53, 1.83, 23.1], [-5.52, 2.75, 23.1], [-6.7, 5.82, 23.41], [-8.53, 0.02, 23.67], [-7.73, 4.16, 23.62], [-7.61, 2.2, 23.89], [-8.5, 1.21, 24.32], [-5.92, 6.12, 24.49], [-10.26, 5.11, 24.97], [-5.21, 3.14, 25.01], [-5.95, 7.31, 25.12], [-9.3, 1.52, 25.38], [-8.1, 4.6, 25.6], [-9.15, 5.51, 25.71], [-10.05, 0.43, 26.05], [-9.12, 6.66, 26.41], [-6.54, 3.0, 26.42], [-7.56, 3.9, 26.67], [-6.23, 2.08, 27.46], [-5.49, 0.99, 27.26], [-8.07, 4.11, 27.89], [-6.72, 2.34, 28.7], [-7.48, 3.48, 29.02], [-5.67, 0.95, 29.93], [-7.64, 3.96, 30.21], [-3.5, 6.86, 53.21], [-4.44, 1.86, 53.85], [-3.76, 2.84, 51.7], [-4.71, 5.15, 51.65], [-3.75, 6.51, 49.57], [-4.54, 1.72, 49.61], [-3.76, 2.83, 47.54], [-4.7, 5.15, 47.54], [-3.75, 6.5, 45.49], [-4.55, 1.69, 45.49], [-3.76, 2.83, 43.44], [-4.7, 5.15, 43.44], [-3.75, 6.5, 41.39], [-4.55, 1.69, 41.39], [-3.76, 2.83, 39.34], [-4.7, 5.15, 39.34], [-3.75, 6.5, 37.29], [-4.55, 1.69, 37.29], [-3.77, 2.84, 35.24], [-4.66, 5.18, 35.2], [-3.81, 6.49, 33.04], [-4.55, 1.72, 33.15], [-3.61, 3.03, 31.26], [-4.65, 5.3, 30.88], [-0.06, 4.41, 53.21], [-1.0, 6.74, 53.85], [-0.31, 0.39, 51.7], [-1.26, 2.71, 51.65], [-0.31, 4.07, 49.57], [-1.1, 6.6, 49.61], [-0.31, 0.39, 47.54], [-1.26, 2.71, 47.54], [-0.31, 4.05, 45.49], [-1.11, 6.57, 45.49], [-0.31, 0.39, 43.44], [-1.26, 2.71, 43.44], [-0.31, 4.05, 41.39], [-1.11, 6.57, 41.39], [-0.31, 0.39, 39.34], [-1.26, 2.71, 39.34], [-0.31, 4.05, 37.29], [-1.11, 6.57, 37.29], [-0.31, 0.4, 35.27], [-1.26, 2.73, 35.2], [-0.28, 4.07, 33.12], [-1.15, 6.58, 33.24], [-0.11, 0.75, 31.65], [-1.08, 2.88, 30.92], [-6.95, 1.97, 53.21], [-7.89, 4.3, 53.85], [-7.2, 5.28, 51.7], [-8.15, 0.27, 51.65], [-7.2, 1.63, 49.57], [-7.99, 4.16, 49.61], [-7.2, 5.27, 47.54], [-8.15, 0.26, 47.54], [-7.2, 1.61, 45.49], [-8.0, 4.13, 45.49], [-7.2, 5.27, 43.44], [-8.15, 0.26, 43.44], [-7.2, 1.61, 41.39], [-8.0, 4.13, 41.39], [-7.2, 5.27, 39.34], [-8.15, 0.26, 39.34], [-7.2, 1.61, 37.29], [-8.0, 4.13, 37.29], [-7.15, 5.27, 35.31], [-8.13, 0.25, 35.21], [-7.21, 1.57, 33.11], [-8.0, 4.07, 33.37], [-7.08, 5.15, 31.39], [-8.16, 0.12, 30.94]], "largest_force_eV_per_A": 0.029}, "notes_on_the_results": {"warnings": ["LiB₃O₅'s bare levels, and so the dipole, are those of its partly filled plane, and may be far from a real surface's. So may the line-up, where the crystals hardly bond.", "The joined cell has rearranged, moving an atom of O in LiB₃O₅ by 2.6 Å, and another search could end elsewhere."]}, "run_times": ["structure search with the learned potential PET-MAD and D3 (252 atoms): 1,623 s on 16 vCPUs (AMD EPYC).", "r²SCAN+rVV10 potentials and edges of a bulk crystal in our DFT code, 2 runs (4 to 36 atoms): 4 to 8 s each on 16 vCPUs (AMD EPYC).", "HSE06 band edges of a bulk crystal in our DFT code (36 atoms): 11 s on 60 vCPUs (AMD EPYC).", "HSE06 band edges of a bulk crystal in our DFT code (4 atoms): 7 s on 16 vCPUs (AMD EPYC).", "r²SCAN+rVV10 relaxation of a slab in our DFT code, 7 runs (72 to 252 atoms): 103 to 1,406 s each on 16 vCPUs (AMD EPYC, Intel Xeon).", "r²SCAN+rVV10 single point of a slab in our DFT code, 7 runs (72 to 252 atoms): 59 to 628 s each on 16 vCPUs (AMD EPYC, Intel Xeon)."]}